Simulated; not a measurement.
{"formula": "Cu2Au6Al", "space_group": "Fmmm", "property": "plasma frequency and Fermi velocity", "method": {"name": "r²SCAN", "program": "The DFT code and BoltzTraP2 26.3.1", "known_error": "In our tests on 28 metals, its plasma frequencies missed the measured ones by 13% in the median and were mostly too high, most of all in the magnets Fe and FeSn, at 1.7 and 2.6 times the measured."}, "notes": ["BoltzTraP2 interpolated the bands from 14450 irreducible k-points. The sums over the Fermi surface are at 300 K, without spin–orbit coupling. The plasma frequency is Drude's, unscreened. All electrons are taken to have one mean free path λ, which isn't calculated. Correlations that make electrons heavier are left out."], "caution": "The crystal's structure or ground state is in some doubt; see the notes after the results.", "values": {"plasma_frequency_eV": 7.33, "rms_fermi_velocity_1e5_m_per_s": 10.7, "resistivity_times_mean_free_path_1e-16_ohm_m2": 10.1, "lowest_plasma_frequency_eV": 6.82, "highest_plasma_frequency_eV": 7.74, "resistivity_times_mean_free_path_along_best_axis_1e-16_ohm_m2": 9.14, "resistivity_times_mean_free_path_along_worst_axis_1e-16_ohm_m2": 11.6}, "structure": {"cell": {"a": 4.151, "b": 11.223, "c": 12.244}, "sites": [["Cu", "8i", 0, 0, 0.3293], ["Au", "8h", 0, 0.3502, 0], ["Au", "16m", 0, 0.1548, 0.1655], ["Al", "4a", 0, 0, 0]], "relaxed_in": "r²SCAN", "starting_structure": "a guess, made by putting other elements into another crystal's structure, and relaxing or resizing it with learned potentials"}, "ground_state": {"method": "r²SCAN", "program": "dft", "energy_above_hull_meV_per_atom": 0, "magnetic_order": "none"}, "notes_on_the_results": {"notes": ["The plasma frequency is 7.74 eV along a, 7.42 along c and 6.82 along b, with a root mean square of 7.33. On their own k-mesh, these sums have 0.29 states per eV and atom at the Fermi level.", "The resistivity times λ is 9.14 × 10⁻¹⁶ Ω m² along a, 9.96 along c and 11.6 along b, with a harmonic mean of 10.1.", "The remaining notes are on the crystal's structure and ground state.", "Learned potentials relaxed some other structures of this formula and put them higher, and DFT didn't calculate them, so one may still be lower."]}, "run_times": {"this_property": ["r²SCAN single point with band energies, 30 runs (9 atoms, 375 k-points): from 11 s (bands at 121 k-points) to 24 s (bands at 963 k-points) on 16 vCPUs (AMD EPYC), summing to 9.8 min.", "BoltzTraP2, band interpolation and Boltzmann transport, 4 runs (9 atoms, 6 bands): from 14 s (259 irreducible k-points) to 36 s (1,781 irreducible k-points) on 4 vCPUs (AMD EPYC), summing to 82 s.", "BoltzTraP2, band interpolation and Boltzmann transport, 2 runs (9 atoms, 6 bands): 70 s (5,040 irreducible k-points) and 18 min (14,450 irreducible k-points) on 32 vCPUs.", "Together these used 13 vCPU-hours."]}}